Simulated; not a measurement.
{"material": "R-3m KLaO₂(10-14) on C2/c SrAl₄O₇(110)", "family": "junctions of semiconductors and insulators", "design": {"substrate": "SrAl4O7", "film": "KLaO2", "fit": 1}, "method": "One abrupt interface between two stoichiometric slabs in vacuum, at 0 K, with the film strained to the substrate. Indices are on the axes of each space group's standard setting. Each crystal was relaxed beforehand in r²SCAN+rVV10 in VASP. The learned potential PET-MAD ranked its faces and endings, and with D3 chose the arrangement, and but for magnetic metals and some other magnets set the film's thinning and inner displacements and each slab's far face, which DFT holds as they are. r²SCAN+rVV10 in our DFT code (PAW, 480 eV, dipole correction) relaxed up to 6 Å on each side of the interface, and the same atoms of each slab alone, for up to three pairs of endings. The values are those of the pair with the highest work of separation less the cost of its two cuts, which is the potential's less what the bare slabs gain in DFT. Band edges are those of the unstrained bulk crystals in HSE06, plus any spin–orbit shift from r²SCAN in VASP, lined up by the atoms' potentials in each slab's middle, and followed to the interface along any field there.", "check_against_measurements": {"summary": "The valence offsets were compared with published measurements on 103 pairs, whatever face was measured, and the conduction offsets on 40, many of them derived from measured gaps. They were 0.91 and 0.93 eV off (root mean square). Half of the valence offsets were within 0.38 eV, but 19 missed by over 1 eV, and the worst by 3.9 eV. Sorted afterwards, those with a face that is said to be made neutral by a partly filled plane, or with a warning of a field, did no better than predicting no change, and those with a gap of over 6 eV were about 1.2 eV off. The work and the dipole are unchecked. About a fifth of the library was added after this comparison: most of its magnets, ordered alloys and semimetals, every crystal of over 24 atoms, and those with Pr, Nd or a noble gas.", "properties": {"valence offset": {"bar": "missed, with a mean error in a change of 0.92 eV, against a bar of 0.35 and 1.76 for predicting no change", "least_change_taken_as_resolved": "0.95 eV"}, "conduction offset": {"bar": "missed, with a mean error in a change of 0.70 eV, against a bar of 0.35 and 1.42 for predicting no change", "least_change_taken_as_resolved": "0.95 eV"}}}, "known_limit": "Our DFT code often warns that a k-mesh, which is shifted off Γ, lacks the crystal's symmetry. For 107 bulk crystals with that warning, the HSE06 gaps were within 0.1 eV of VASP's. Its effect on the slabs is untested.", "warnings": ["Nothing tests how far the two crystals would react in time, or whether this interface could be grown. Other faces, endings or oxygen contents can give very different values."], "substrate": {"formula": "SrAl4O7", "space_group": "C2/c", "lattice_lengths_A": [13.008, 9.011, 5.534], "face": "(110)", "cells_in_the_ending": 1, "outer_planes_before_relaxing": "AlO, O₂ at 0.5 Å, Sr at 0.8 Å, AlO at 1.3 Å", "on_the_relaxed_bare_face": "each element's outermost atom lies at a depth of 0.0 Å for O, 0.5 Å for Al and 0.8 Å for Sr", "hse06_gap_eV": 5.59, "r2scan_rvv10_gap_without_spin_orbit_coupling_eV": 4.42, "spin_orbit_coupling_included": true, "bare_ionisation_energy_eV": 6.87, "bare_electron_affinity_eV": 1.28}, "film": {"formula": "KLaO2", "space_group": "R-3m", "lattice_lengths_A": [3.703, 3.703, 18.497], "face": "(10-14)", "cells_in_the_ending": 1, "outer_planes_before_relaxing": "KLaO, O at 0.4 Å, KLaO at 2.8 Å", "on_the_relaxed_bare_face": "each element's outermost atom lies at a depth of 0.0 Å for K, 0.1 Å for O and 0.1 Å for La", "note": "The lattice lengths are the unstrained crystal's, and the bare levels the strained film's.", "hse06_gap_eV": 5.13, "r2scan_rvv10_gap_without_spin_orbit_coupling_eV": 4.18, "spin_orbit_coupling_included": true, "bare_ionisation_energy_eV": 4.81, "bare_electron_affinity_eV": -0.32}, "fit": "3 cells of KLaO₂(10-14) on 2 of SrAl₄O₇(110), with [12-3-1] along [1-12], in 85.3 Å² and 228 atoms; the film is strained by +2.7% and −0.4% in the plane and −0.7% along its normal", "values": {"valence_offset_eV": 0.79, "conduction_offset_eV": 0.33, "work_of_separation_J_per_m2": 1.76, "shortest_distance_across_A": 1.75, "interface_dipole_eV": -1.27, "alignment": "staggered (type II), with the lower conduction edge in SrAl₄O₇ and the higher valence edge in KLaO₂"}, "standard_errors": {}, "definitions": {"valence_offset_eV": "The film's valence edge less the substrate's.", "conduction_offset_eV": "The film's conduction edge less the substrate's.", "work_of_separation_J_per_m2": "The energy to part the interface into two relaxed slabs, with the film still strained.", "shortest_distance_across_A": "The shortest distance between an atom of the substrate and one of the film.", "interface_dipole_eV": "How far joining raises the film's levels against the substrate's, from where a common vacuum level puts them."}, "search": ["the learned potential PET-MAD, with D3's dispersion, relaxed 32 placings, and has a work of separation of 1.81 J/m² for this one", "SrAl₄O₇ ends, before relaxing and in one cell of its face, in AlO, O₂ at 0.5 Å, Sr at 0.8 Å, AlO at 1.3 Å", "KLaO₂ ends, before relaxing and in one cell of its face, in KLaO, O at 0.4 Å, KLaO at 2.8 Å"], "other_endings": [], "bonding": "shortest distance across 1.75 Å (O–Al, the film's atom first); contacts within 1.17 times their covalent radii and 0.7 Å of both atoms' shortest: O–Al 2.3 per nm² at 1.75–1.76 Å, La–O 2.3 per nm² at 2.33–2.56 Å, K–O 4.7 per nm² at 2.55–2.98 Å, La–Sr 1.2 per nm² at 3.86 Å", "structure": {"cell_A": [[3.733, 7.704, 0.0], [-7.335, 7.704, 0.0], [0.0, 0.0, 51.84]], "symbols": "O Al O O Sr O Al Al O O Al O O Al O O Al Al O Sr O O Al O O Al O O Sr O Al Al O O Al O O Al O O Al Al O Sr O O Al O O Al O O Sr O Al Al O O Al O O Al O O Al Al O Sr O O Al O O Al O O Sr O Al Al O O Al O O Al O O Al Al O Sr O O Al O O Al O O Sr O Al Al O O Al O O Al O O Al Al O Sr O O Al O O Al O O Sr O Al Al O O Al O O Al O O Al Al O Sr O O Al O O K La O O K La O O K La O O K La O O K La O O K La O O K La O O K La O O K La O O K La O O K La O O K La O O K La O O K La O O K La O O K La O O K La O O K La O O K La O O K La O O K La O", "substrate_atoms": 144, "positions_from_the_learned_potential_A": [[-4.32, 13.74, 6.59], [-1.08, 5.31, 7.04], [-4.93, 9.68, 7.11], [0.19, 6.39, 7.25], [-6.88, 8.52, 7.36], [-2.83, 11.54, 7.92], [1.8, 6.12, 7.86], [-4.47, 10.73, 8.34], [1.73, 4.46, 8.61], [2.42, 7.38, 8.87], [0.19, 3.79, 9.27], [0.52, 2.11, 9.54], [-4.03, 10.1, 9.93], [-3.67, 8.4, 10.15], [-0.35, 4.8, 10.54], [-5.25, 7.73, 10.7], [-6.43, 9.02, 11.04], [0.19, 6.13, 11.5], [-2.49, 8.3, 11.51], [-4.02, 11.57, 11.98], [1.76, 5.87, 12.22], [-5.89, 9.94, 12.39], [2.96, 7.03, 12.77], [-1.0, 6.28, 12.78], [-0.67, 3.46, 13.95], [0.91, 2.7, 13.96], [2.42, 7.5, 14.35], [-5.24, 11.57, 14.52], [0.55, 5.87, 14.76], [-6.52, 9.14, 15.22], [-3.66, 11.32, 15.24], [-2.58, 8.42, 15.7], [-3.75, 9.73, 16.04], [-3.12, 12.67, 16.18], [-5.34, 9.05, 16.57], [0.55, 7.37, 16.84], [3.32, 7.64, 17.21], [-3.66, 13.66, 17.48], [-5.89, 10.04, 17.87], [2.08, 5.28, 18.01], [0.91, 6.58, 18.35], [-5.34, 11.39, 18.81], [-0.68, 5.87, 18.82], [-2.22, 9.14, 19.29], [-3.77, 11.14, 19.52], [1.45, 7.5, 19.7], [-0.78, 4.6, 20.08], [0.8, 3.84, 20.09], [-6.2, 8.73, 21.26], [-4.63, 7.97, 21.27], [-3.12, 12.77, 21.66], [-3.43, 9.14, 21.83], [-4.99, 11.14, 22.07], [0.83, 6.75, 22.59], [-0.06, 1.2, 22.55], [-0.74, 5.97, 22.99], [-3.7, 15.02, 23.4], [0.47, 2.51, 23.56], [2.03, 6.66, 23.93], [2.35, 4.98, 24.16], [-0.41, 5.18, 24.49], [-0.11, 3.5, 24.85], [1.62, 7.59, 25.33], [-3.52, 10.57, 25.28], [-4.63, 11.93, 25.69], [-3.67, 8.93, 26.0], [1.1, 3.52, 26.19], [-0.71, 6.86, 26.27], [-0.29, 1.22, 27.14], [-3.95, 12.81, 27.0], [-6.22, 9.96, 27.47], [-4.93, 8.86, 27.18], [-2.52, 6.04, 6.59], [-2.88, 13.02, 7.04], [0.61, 9.68, 7.11], [-5.34, 6.39, 7.25], [-1.35, 8.52, 7.36], [-1.03, 3.84, 7.92], [-3.74, 6.12, 7.86], [-2.67, 3.03, 8.34], [-3.8, 4.46, 8.61], [-3.11, 7.38, 8.87], [-1.61, 11.49, 9.27], [-1.28, 9.82, 9.54], [-2.23, 2.39, 9.93], [1.87, 8.4, 10.15], [-2.15, 12.51, 10.54], [0.28, 7.73, 10.7], [-0.9, 9.02, 11.04], [-5.34, 6.13, 11.5], [3.05, 8.3, 11.51], [-2.22, 3.87, 11.98], [-3.77, 5.87, 12.22], [-0.35, 9.94, 12.39], [-2.58, 7.03, 12.77], [-2.8, 13.98, 12.78], [-2.47, 11.16, 13.95], [-0.89, 10.41, 13.96], [-3.12, 7.5, 14.35], [-3.43, 3.87, 14.52], [-4.99, 5.87, 14.76], [-0.99, 9.14, 15.22], [-1.86, 3.62, 15.24], [2.96, 8.42, 15.7], [1.78, 9.73, 16.04], [-1.32, 4.96, 16.18], [0.19, 9.05, 16.57], [-4.99, 7.37, 16.84], [-2.22, 7.64, 17.21], [-1.86, 5.96, 17.48], [-0.35, 10.04, 17.87], [-3.45, 5.28, 18.01], [-4.63, 6.58, 18.35], [0.19, 11.39, 18.81], [-2.48, 13.57, 18.82], [-0.42, 1.43, 19.29], [-1.97, 3.44, 19.52], [-4.09, 7.5, 19.7], [-2.58, 12.3, 20.08], [-1.0, 11.55, 20.09], [-0.67, 8.73, 21.26], [0.91, 7.97, 21.27], [-1.32, 5.07, 21.66], [2.1, 9.14, 21.83], [-3.18, 3.44, 22.07], [-4.68, 6.64, 22.46], [-1.86, 8.88, 22.55], [-2.55, 13.7, 22.96], [-1.91, 7.28, 23.39], [-1.32, 10.2, 23.53], [-3.53, 6.57, 23.82], [-3.16, 4.92, 24.2], [-2.2, 12.91, 24.45], [-1.89, 11.23, 24.79], [-4.16, 7.61, 25.02], [-1.7, 2.85, 25.43], [-2.85, 4.2, 25.77], [1.88, 9.01, 26.34], [-0.76, 11.22, 26.18], [-6.3, 6.94, 26.23], [-2.14, 8.71, 26.77], [-2.26, 5.11, 27.13], [-1.05, 9.92, 27.38], [0.46, 8.99, 27.34], [1.72, 9.51, 45.16], [-0.15, 4.09, 45.25], [-0.13, 8.05, 45.1], [-1.97, 6.36, 44.94], [-3.82, 7.74, 42.77], [-2.0, 2.28, 42.53], [-1.98, 6.1, 42.59], [-0.13, 4.49, 42.37], [-1.98, 5.88, 40.13], [-0.12, 8.12, 39.95], [-0.14, 4.26, 39.95], [-1.99, 2.65, 39.76], [-0.1, 11.71, 37.51], [-1.97, 6.24, 37.33], [-2.0, 2.39, 37.33], [-0.16, 0.77, 37.15], [-2.0, 2.12, 34.89], [-0.14, 4.36, 34.71], [-0.12, 8.21, 34.71], [-1.97, 6.6, 34.53], [-3.83, 8.03, 32.28], [-2.0, 2.63, 32.21], [-1.99, 6.39, 32.12], [-0.12, 4.76, 31.88], [-1.88, 6.35, 29.8], [-3.59, 8.37, 29.29], [-3.66, 4.71, 29.25], [-2.01, 3.19, 29.74], [-5.66, 9.51, 45.16], [-3.79, 11.79, 45.25], [-0.17, 0.34, 45.1], [1.72, 6.36, 44.94], [-0.13, 7.74, 42.77], [-5.64, 9.99, 42.53], [1.71, 6.1, 42.59], [-3.78, 12.2, 42.37], [1.71, 5.88, 40.13], [-0.16, 0.41, 39.95], [-3.79, 11.97, 39.95], [-5.64, 10.35, 39.76], [-0.15, 4.0, 37.51], [1.72, 6.24, 37.33], [-5.64, 10.09, 37.33], [-3.8, 8.48, 37.15], [-5.65, 9.83, 34.89], [-3.79, 12.07, 34.71], [-0.16, 0.51, 34.71], [1.72, 6.6, 34.53], [-0.09, 7.97, 32.35], [-5.65, 10.18, 31.98], [1.73, 6.28, 32.12], [-3.74, 12.41, 31.79], [1.71, 6.07, 29.75], [0.09, 8.47, 29.81], [-0.28, 4.63, 29.45], [1.38, 2.93, 29.06], [-1.97, 9.51, 45.16], [-3.84, 4.09, 45.25], [-3.82, 8.05, 45.1], [-5.66, 6.36, 44.94], [3.56, 7.74, 42.77], [-1.96, 9.99, 42.53], [-5.67, 6.1, 42.59], [-3.82, 4.49, 42.37], [-1.94, 13.58, 40.13], [-3.81, 8.12, 39.95], [-3.83, 4.26, 39.95], [-1.95, 10.35, 39.76], [-3.79, 11.71, 37.51], [-5.66, 6.24, 37.33], [-1.95, 10.09, 37.33], [-0.11, 8.48, 37.15], [-1.96, 9.83, 34.89], [-3.83, 4.36, 34.71], [-3.81, 8.21, 34.71], [-5.66, 6.6, 34.53], [-0.18, 0.26, 32.3], [-1.9, 10.28, 32.01], [-5.66, 6.37, 32.0], [-3.85, 4.84, 31.81], [-5.73, 6.1, 29.57], [-0.46, 0.69, 29.65], [-3.8, 12.34, 29.26], [-1.59, 10.59, 28.9]], "relaxed_positions_A": [[-4.32, 13.74, 6.59], [-1.08, 5.31, 7.04], [-4.93, 9.68, 7.11], [0.19, 6.39, 7.25], [-6.88, 8.52, 7.36], [-2.83, 11.54, 7.92], [1.8, 6.12, 7.86], [-4.47, 10.73, 8.34], [1.73, 4.46, 8.61], [2.42, 7.38, 8.87], [0.19, 3.79, 9.27], [0.52, 2.11, 9.54], [-4.03, 10.1, 9.93], [-3.67, 8.4, 10.15], [-0.35, 4.8, 10.54], [-5.25, 7.73, 10.7], [-6.43, 9.02, 11.04], [0.19, 6.13, 11.5], [-2.49, 8.3, 11.51], [-4.02, 11.57, 11.98], [1.76, 5.87, 12.22], [-5.89, 9.94, 12.39], [2.96, 7.03, 12.77], [-1.0, 6.28, 12.78], [-0.67, 3.46, 13.95], [0.91, 2.7, 13.96], [2.42, 7.5, 14.35], [-5.24, 11.57, 14.52], [0.55, 5.87, 14.76], [-6.52, 9.14, 15.22], [-3.66, 11.32, 15.24], [-2.58, 8.42, 15.7], [-3.75, 9.73, 16.04], [-3.12, 12.67, 16.18], [-5.34, 9.05, 16.57], [0.55, 7.37, 16.84], [3.32, 7.64, 17.21], [-3.66, 13.66, 17.48], [-5.89, 10.04, 17.87], [2.08, 5.28, 18.01], [0.91, 6.58, 18.35], [-5.34, 11.39, 18.81], [-0.68, 5.87, 18.82], [-2.22, 9.14, 19.29], [-3.77, 11.14, 19.52], [1.45, 7.5, 19.7], [-0.78, 4.6, 20.08], [0.8, 3.84, 20.09], [-6.2, 8.73, 21.26], [-4.63, 7.97, 21.27], [-3.12, 12.77, 21.66], [-3.43, 9.14, 21.83], [-4.99, 11.14, 22.07], [0.83, 6.74, 22.58], [-0.06, 1.2, 22.55], [-0.75, 5.97, 23.0], [-3.71, 15.02, 23.38], [0.46, 2.53, 23.53], [2.02, 6.65, 23.93], [2.36, 4.97, 24.14], [-0.4, 5.19, 24.51], [-0.1, 3.5, 24.85], [1.59, 7.59, 25.31], [-3.51, 10.56, 25.25], [-4.63, 11.92, 25.67], [-3.65, 8.93, 25.98], [1.11, 3.5, 26.18], [-0.67, 6.82, 26.37], [-0.25, 1.19, 27.11], [-3.96, 12.79, 26.99], [-6.2, 9.94, 27.46], [-4.87, 8.88, 27.18], [-2.52, 6.04, 6.59], [-2.88, 13.02, 7.04], [0.61, 9.68, 7.11], [-5.34, 6.39, 7.25], [-1.35, 8.52, 7.36], [-1.03, 3.84, 7.92], [-3.74, 6.12, 7.86], [-2.67, 3.03, 8.34], [-3.8, 4.46, 8.61], [-3.11, 7.38, 8.87], [-1.61, 11.49, 9.27], [-1.28, 9.82, 9.54], [-2.23, 2.39, 9.93], [1.87, 8.4, 10.15], [-2.15, 12.51, 10.54], [0.28, 7.73, 10.7], [-0.9, 9.02, 11.04], [-5.34, 6.13, 11.5], [3.05, 8.3, 11.51], [-2.22, 3.87, 11.98], [-3.77, 5.87, 12.22], [-0.35, 9.94, 12.39], [-2.58, 7.03, 12.77], [-2.8, 13.98, 12.78], [-2.47, 11.16, 13.95], [-0.89, 10.41, 13.96], [-3.12, 7.5, 14.35], [-3.43, 3.87, 14.52], [-4.99, 5.87, 14.76], [-0.99, 9.14, 15.22], [-1.86, 3.62, 15.24], [2.96, 8.42, 15.7], [1.78, 9.73, 16.04], [-1.32, 4.96, 16.18], [0.19, 9.05, 16.57], [-4.99, 7.37, 16.84], [-2.22, 7.64, 17.21], [-1.86, 5.96, 17.48], [-0.35, 10.04, 17.87], [-3.45, 5.28, 18.01], [-4.63, 6.58, 18.35], [0.19, 11.39, 18.81], [-2.48, 13.57, 18.82], [-0.42, 1.43, 19.29], [-1.97, 3.44, 19.52], [-4.09, 7.5, 19.7], [-2.58, 12.3, 20.08], [-1.0, 11.55, 20.09], [-0.67, 8.73, 21.26], [0.91, 7.97, 21.27], [-1.32, 5.07, 21.66], [2.1, 9.14, 21.83], [-3.18, 3.44, 22.07], [-4.69, 6.64, 22.45], [-1.86, 8.88, 22.55], [-2.56, 13.7, 22.98], [-1.93, 7.27, 23.37], [-1.32, 10.22, 23.5], [-3.54, 6.55, 23.82], [-3.15, 4.9, 24.17], [-2.19, 12.92, 24.47], [-1.89, 11.24, 24.77], [-4.16, 7.6, 25.01], [-1.69, 2.85, 25.42], [-2.85, 4.19, 25.75], [1.91, 8.99, 26.33], [-0.75, 11.2, 26.15], [-6.19, 6.86, 26.37], [-2.11, 8.7, 26.73], [-2.3, 5.12, 27.1], [-1.02, 9.91, 27.37], [0.49, 9.0, 27.35], [1.74, 9.55, 45.17], [-0.13, 4.12, 45.25], [-0.11, 8.08, 45.11], [-1.95, 6.4, 44.94], [-3.8, 7.77, 42.78], [-1.98, 2.32, 42.54], [-1.96, 6.13, 42.6], [-0.11, 4.53, 42.38], [-1.96, 5.91, 40.13], [-0.1, 8.15, 39.95], [-0.12, 4.3, 39.95], [-1.97, 2.68, 39.77], [-0.08, 11.74, 37.52], [-1.95, 6.27, 37.33], [-1.98, 2.42, 37.33], [-0.14, 0.81, 37.15], [-1.98, 2.16, 34.9], [-0.12, 4.4, 34.72], [-0.1, 8.25, 34.72], [-1.95, 6.63, 34.53], [-3.81, 8.04, 32.25], [-1.99, 2.65, 32.22], [-1.97, 6.41, 32.13], [-0.1, 4.75, 31.89], [-1.84, 6.35, 29.79], [-3.56, 8.38, 29.31], [-3.63, 4.7, 29.26], [-1.99, 3.18, 29.75], [-5.64, 9.55, 45.17], [-3.77, 11.82, 45.25], [-0.15, 0.38, 45.11], [1.74, 6.4, 44.94], [-0.11, 7.77, 42.78], [-5.62, 10.02, 42.54], [1.73, 6.13, 42.6], [-3.76, 12.23, 42.38], [1.73, 5.91, 40.13], [-0.14, 0.44, 39.95], [-3.77, 12.0, 39.95], [-5.62, 10.39, 39.77], [-0.13, 4.03, 37.52], [1.74, 6.27, 37.33], [-5.62, 10.12, 37.33], [-3.78, 8.51, 37.15], [-5.63, 9.86, 34.9], [-3.77, 12.1, 34.72], [-0.14, 0.54, 34.72], [1.74, 6.63, 34.53], [-0.07, 7.98, 32.35], [-5.63, 10.19, 32.0], [1.76, 6.3, 32.14], [-3.71, 12.42, 31.77], [1.75, 6.07, 29.76], [0.11, 8.48, 29.81], [-0.23, 4.62, 29.51], [1.41, 2.91, 29.06], [-1.95, 9.55, 45.17], [-3.82, 4.12, 45.25], [-3.8, 8.08, 45.11], [-5.64, 6.4, 44.94], [3.58, 7.77, 42.78], [-1.94, 10.02, 42.54], [-5.65, 6.13, 42.6], [-3.8, 4.53, 42.38], [-1.92, 13.62, 40.13], [-3.79, 8.15, 39.95], [-3.81, 4.3, 39.95], [-1.93, 10.39, 39.77], [-3.77, 11.74, 37.52], [-5.64, 6.27, 37.33], [-1.93, 10.12, 37.33], [-0.09, 8.51, 37.15], [-1.94, 9.86, 34.9], [-3.81, 4.4, 34.72], [-3.79, 8.25, 34.72], [-5.64, 6.63, 34.53], [-0.16, 0.27, 32.28], [-1.89, 10.3, 32.02], [-5.64, 6.4, 32.0], [-3.84, 4.86, 31.79], [-5.72, 6.12, 29.49], [-0.47, 0.71, 29.64], [-3.78, 12.33, 29.27], [-1.58, 10.58, 28.89]], "largest_force_eV_per_A": 0.052}, "run_times": ["structure search with the learned potential PET-MAD and D3 (228 atoms): 464 s on 16 vCPUs (Intel Xeon).", "r²SCAN+rVV10 potentials and edges of a bulk crystal in our DFT code, 2 runs (4 to 24 atoms): 4 to 6 s each on 16 vCPUs (AMD EPYC).", "HSE06 band edges of a bulk crystal in our DFT code, 2 runs (4 to 24 atoms): 6 to 15 s each on 16 vCPUs (AMD EPYC).", "r²SCAN+rVV10 relaxation of a slab in our DFT code, 3 runs (84 to 228 atoms): 52 to 562 s each on 16 vCPUs (AMD EPYC, Intel Xeon).", "r²SCAN+rVV10 single point of a slab in our DFT code, 3 runs (84 to 228 atoms): 51 to 351 s each on 16 vCPUs (AMD EPYC, Intel Xeon)."]}